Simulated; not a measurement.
{"material": "Pnma YScO₃(100) on F-43m YNiSb(110)", "family": "junctions of semiconductors and insulators", "design": {"substrate": "YNiSb", "film": "YScO3", "fit": 1}, "method": "One abrupt interface between two stoichiometric slabs in vacuum, at 0 K, with the film strained to the substrate. Indices are on the axes of each space group's standard setting. Each crystal was relaxed beforehand in r²SCAN+rVV10 in VASP. The learned potential PET-MAD ranked its faces and endings, and with D3 chose the arrangement, and but for magnetic metals and some other magnets set the film's thinning and inner displacements and each slab's far face, which DFT holds as they are. r²SCAN+rVV10 in our DFT code (PAW, 480 eV, dipole correction) relaxed up to 6 Å on each side of the interface, and the same atoms of each slab alone, for up to three pairs of endings. The values are those of the pair with the highest work of separation less the cost of its two cuts, which is the potential's less what the bare slabs gain in DFT. Band edges are those of the unstrained bulk crystals in HSE06, plus any spin–orbit shift from r²SCAN in VASP, lined up by the atoms' potentials in each slab's middle, and followed to the interface along any field there.", "check_against_measurements": {"summary": "The valence offsets were compared with published measurements on 103 pairs, whatever face was measured, and the conduction offsets on 40, many of them derived from measured gaps. They were 0.91 and 0.93 eV off (root mean square). Half of the valence offsets were within 0.38 eV, but 19 missed by over 1 eV, and the worst by 3.9 eV. Sorted afterwards, those with a face that is said to be made neutral by a partly filled plane, or with a warning of a field, did no better than predicting no change, and those with a gap of over 6 eV were about 1.2 eV off. The work and the dipole are unchecked. About a fifth of the library was added after this comparison: most of its magnets, ordered alloys and semimetals, every crystal of over 24 atoms, and those with Pr, Nd or a noble gas.", "properties": {"valence offset": {"bar": "missed, with a mean error in a change of 0.92 eV, against a bar of 0.35 and 1.76 for predicting no change", "least_change_taken_as_resolved": "0.95 eV"}, "conduction offset": {"bar": "missed, with a mean error in a change of 0.70 eV, against a bar of 0.35 and 1.42 for predicting no change", "least_change_taken_as_resolved": "0.95 eV"}}}, "known_limit": "Our DFT code often warns that a k-mesh, which is shifted off Γ, lacks the crystal's symmetry. For 107 bulk crystals with that warning, the HSE06 gaps were within 0.1 eV of VASP's. Its effect on the slabs is untested.", "warnings": ["Nothing tests how far the two crystals would react in time, or whether this interface could be grown. Other faces, endings or oxygen contents can give very different values."], "substrate": {"formula": "YNiSb", "space_group": "F-43m", "lattice_lengths_A": [6.312, 6.312, 6.312], "face": "(110)", "cells_in_the_ending": 1, "outer_planes_before_relaxing": "YNiSb, YNiSb at 2.2 Å", "on_the_relaxed_bare_face": "each element's outermost atom lies at a depth of 0.0 Å for Sb, 0.1 Å for Y and 0.3 Å for Ni", "hse06_gap_eV": 0.4, "r2scan_rvv10_gap_without_spin_orbit_coupling_eV": 0.4, "spin_orbit_coupling_included": true, "bare_ionisation_energy_eV": 3.8, "bare_electron_affinity_eV": 3.4}, "film": {"formula": "YScO3", "space_group": "Pnma", "lattice_lengths_A": [5.715, 7.888, 5.417], "face": "(100)", "cells_in_the_ending": 1, "outer_planes_before_relaxing": "O₂, YO at 0.8 Å, Sc₂ at 1.1 Å, YO at 1.4 Å", "on_the_relaxed_bare_face": "each element's outermost atom lies at a depth of 0.0 Å for O, 0.7 Å for Y and 0.9 Å for Sc", "note": "The lattice lengths are the unstrained crystal's, and the bare levels the strained film's.", "hse06_gap_eV": 6.3, "r2scan_rvv10_gap_without_spin_orbit_coupling_eV": 5.03, "spin_orbit_coupling_included": true, "bare_ionisation_energy_eV": 7.14, "bare_electron_affinity_eV": 0.84}, "fit": "2 cells of YScO₃(100) on 3 of YNiSb(110), with [010] along [1-1-2], in 84.5 Å² and 230 atoms; the film is strained by +0.9% and −2.0% in the plane and +0.4% along its normal", "values": {"valence_offset_eV": -3.88, "conduction_offset_eV": 2.02, "work_of_separation_J_per_m2": 1.23, "shortest_distance_across_A": 2.06, "interface_dipole_eV": -0.53, "alignment": "straddling (type I), with the lower conduction edge in YNiSb and the higher valence edge in YNiSb"}, "standard_errors": {}, "definitions": {"valence_offset_eV": "The film's valence edge less the substrate's.", "conduction_offset_eV": "The film's conduction edge less the substrate's.", "work_of_separation_J_per_m2": "The energy to part the interface into two relaxed slabs, with the film still strained.", "shortest_distance_across_A": "The shortest distance between an atom of the substrate and one of the film.", "interface_dipole_eV": "How far joining raises the film's levels against the substrate's, from where a common vacuum level puts them."}, "search": ["the learned potential PET-MAD, with D3's dispersion, relaxed 32 placings, and has a work of separation of 1.33 J/m² for this one", "YNiSb ends, before relaxing and in one cell of its face, in YNiSb, YNiSb at 2.2 Å", "YScO₃ ends, before relaxing and in one cell of its face, in O₂, YO at 0.8 Å, Sc₂ at 1.1 Å, YO at 1.4 Å"], "other_endings": [], "bonding": "shortest distance across 2.06 Å (O–Ni, the film's atom first); contacts within 1.17 times their covalent radii and 0.7 Å of both atoms' shortest: O–Ni 1.2 per nm² at 2.06 Å, O–Y 4.7 per nm² at 2.18–2.40 Å, Y–Ni 1.2 per nm² at 2.99 Å, Sc–Sb 2.4 per nm² at 3.12–3.26 Å, Y–Sb 3.5 per nm² at 3.35–3.57 Å", "structure": {"cell_A": [[4.463, 6.312, 0.0], [-8.927, 6.312, 0.0], [0.0, 0.0, 56.0]], "symbols": "Y Ni Sb Y Ni Sb Y Ni Sb Y Ni Sb Y Ni Sb Y Ni Sb Y Ni Sb Y Ni Sb Y Ni Sb Y Ni Sb Y Ni Sb Y Ni Sb Y Ni Sb Y Ni Sb Y Ni Sb Y Ni Sb Y Ni Sb Y Ni Sb Y Ni Sb Y Ni Sb Y Ni Sb Y Ni Sb Y Ni Sb Y Ni Sb Y Ni Sb Y Ni Sb Y Ni Sb Y Ni Sb Y Ni Sb Y Ni Sb O O Y O Sc Sc O Y O O O O Y O Sc Sc O Y O O O O Y O Sc Sc O Y O O O O Y O Sc Sc O Y O O O O Y O Sc Sc O Y O O O O Y O Sc Sc O Y O O O O Y O Sc Sc O Y O O O O Y O Sc Sc O Y O O O O Y O Sc Sc O Y O O O O Y O Sc Sc O Y O O O O Y O Sc Sc O Y O O O O Y O Sc Sc O Y O O O O Y O Sc Sc O Y O O O O Y O Sc Sc O Y O O", "substrate_atoms": 90, "positions_from_the_learned_potential_A": [[-2.23, 9.51, 7.55], [-4.47, 7.82, 7.74], [-2.23, 6.38, 7.49], [-4.46, 6.31, 9.79], [-2.23, 11.02, 9.79], [-4.47, 9.48, 9.77], [-2.23, 9.47, 12.02], [-4.46, 7.89, 12.02], [-2.23, 6.31, 12.02], [-4.46, 6.31, 14.25], [-6.69, 4.73, 14.25], [-4.46, 9.47, 14.25], [-2.23, 9.47, 16.48], [-4.46, 7.89, 16.48], [-2.23, 6.31, 16.48], [-4.46, 6.31, 18.72], [-6.69, 4.73, 18.72], [-4.46, 9.47, 18.72], [-2.23, 9.47, 20.95], [-4.46, 7.89, 20.95], [-2.23, 6.31, 20.95], [-4.46, 6.3, 23.22], [-2.22, 11.03, 23.19], [-4.45, 9.46, 23.16], [-2.3, 9.48, 25.45], [-4.46, 7.83, 25.45], [-2.24, 6.33, 25.57], [-4.53, 6.34, 27.85], [-2.26, 10.92, 27.76], [-4.54, 9.73, 27.75], [2.23, 3.2, 7.55], [-0.0, 1.51, 7.74], [-6.69, 6.38, 7.49], [-4.46, 12.62, 9.79], [2.23, 4.71, 9.79], [-0.0, 3.17, 9.77], [2.23, 3.16, 12.02], [0.0, 1.58, 12.02], [-6.69, 6.31, 12.02], [0.0, 0.0, 14.25], [2.23, 4.73, 14.25], [0.0, 3.16, 14.25], [-6.69, 9.47, 16.48], [0.0, 1.58, 16.48], [-6.69, 6.31, 16.48], [0.0, 0.0, 18.72], [2.23, 4.73, 18.72], [0.0, 3.16, 18.72], [2.23, 3.16, 20.95], [0.0, 1.58, 20.95], [-6.69, 6.31, 20.95], [-8.89, 6.3, 23.16], [2.24, 4.76, 23.12], [0.0, 3.15, 23.14], [-6.65, 9.47, 25.31], [-0.0, 1.63, 25.31], [-6.71, 6.31, 25.5], [-0.13, 0.32, 27.67], [2.31, 4.83, 27.31], [0.14, 3.32, 27.45], [-2.23, 3.2, 7.55], [-0.0, 7.82, 7.74], [2.23, 6.38, 7.49], [0.0, 6.31, 9.79], [-2.23, 4.71, 9.79], [-4.47, 3.17, 9.77], [-2.23, 3.16, 12.02], [0.0, 7.89, 12.02], [2.23, 6.31, 12.02], [0.0, 6.31, 14.25], [-2.23, 4.73, 14.25], [-4.46, 3.16, 14.25], [-2.23, 3.16, 16.48], [-0.0, 7.89, 16.48], [2.23, 6.31, 16.48], [0.0, 6.31, 18.72], [-2.23, 4.73, 18.72], [-4.46, 3.16, 18.72], [-2.23, 3.16, 20.95], [-0.0, 7.89, 20.95], [2.23, 6.31, 20.95], [-0.03, 6.3, 23.17], [-2.25, 4.73, 23.17], [-0.02, 9.45, 23.19], [-2.22, 3.21, 25.42], [-0.01, 7.88, 25.35], [2.24, 6.4, 25.3], [0.18, 6.37, 27.7], [-2.2, 4.66, 27.83], [-0.02, 9.4, 27.51], [-0.23, 9.54, 48.51], [-2.3, 6.62, 48.51], [-4.03, 5.3, 47.84], [-3.61, 9.74, 48.11], [-5.29, 8.71, 47.65], [-3.2, 11.67, 47.65], [-2.29, 4.07, 47.49], [-1.94, 8.56, 47.49], [-5.85, 4.85, 46.56], [-4.21, 7.17, 46.56], [0.37, 8.7, 45.89], [-1.31, 6.33, 45.89], [-6.22, 6.85, 45.23], [-2.47, 8.93, 45.22], [-3.0, 6.96, 44.86], [-5.25, 3.77, 44.85], [-3.54, 4.95, 44.6], [0.28, 6.98, 44.46], [-6.29, 5.16, 43.72], [-4.65, 7.48, 43.72], [-0.2, 9.07, 43.09], [-1.85, 6.74, 43.09], [-4.17, 5.41, 42.35], [-3.52, 9.68, 42.32], [-5.22, 8.51, 41.99], [-7.45, 5.35, 41.99], [-2.45, 4.18, 41.66], [-1.8, 8.45, 41.62], [-5.77, 4.79, 40.88], [-4.13, 7.12, 40.88], [0.34, 8.7, 40.22], [-1.31, 6.38, 40.22], [-6.26, 6.87, 39.48], [-2.45, 8.92, 39.45], [-2.99, 6.93, 39.11], [-5.22, 3.77, 39.12], [-3.52, 4.94, 38.78], [0.29, 6.99, 38.75], [-6.31, 5.16, 38.02], [-4.67, 7.49, 38.02], [-0.2, 9.07, 37.35], [-1.85, 6.74, 37.35], [-4.17, 5.41, 36.61], [-3.52, 9.68, 36.58], [-5.22, 8.51, 36.25], [-7.45, 5.35, 36.25], [-2.45, 4.18, 35.92], [-1.8, 8.45, 35.88], [-5.77, 4.79, 35.14], [-4.13, 7.12, 35.14], [0.4, 8.71, 34.43], [-1.31, 6.49, 34.56], [-6.28, 6.91, 33.77], [-2.41, 8.92, 33.69], [-2.98, 6.93, 33.43], [-5.2, 3.78, 33.41], [-3.47, 4.92, 33.1], [0.2, 6.99, 33.03], [-6.23, 5.19, 32.28], [-4.65, 7.45, 32.32], [-0.12, 9.12, 31.48], [-1.78, 6.76, 31.67], [-4.11, 5.34, 30.99], [-3.42, 9.67, 30.93], [-5.16, 8.41, 30.58], [-7.3, 5.33, 30.54], [-2.45, 4.22, 29.96], [-1.86, 8.42, 30.19], [-5.65, 4.99, 29.43], [-3.73, 7.12, 29.7], [4.23, 6.38, 48.51], [2.17, 3.46, 48.51], [0.44, 2.14, 47.84], [0.85, 6.58, 48.11], [-0.83, 5.55, 47.65], [1.26, 8.51, 47.65], [-6.75, 7.23, 47.49], [2.52, 5.4, 47.49], [-1.39, 1.69, 46.56], [0.25, 4.01, 46.56], [-4.09, 11.86, 45.89], [-5.77, 9.49, 45.89], [-1.76, 3.69, 45.23], [1.99, 5.77, 45.22], [1.46, 3.81, 44.86], [-0.79, 0.62, 44.85], [0.93, 1.8, 44.6], [-4.18, 10.14, 44.46], [-1.83, 2.01, 43.72], [-0.19, 4.33, 43.72], [-4.67, 12.22, 43.09], [-6.31, 9.9, 43.09], [0.29, 2.25, 42.35], [0.94, 6.52, 42.32], [-0.76, 5.35, 41.99], [-2.99, 2.19, 41.99], [-6.92, 7.34, 41.66], [2.67, 5.3, 41.62], [-1.31, 1.64, 40.88], [0.34, 3.96, 40.88], [-4.12, 11.85, 40.22], [-5.77, 9.53, 40.22], [-1.8, 3.72, 39.48], [2.01, 5.76, 39.45], [1.48, 3.78, 39.11], [-0.76, 0.62, 39.12], [0.94, 1.79, 38.78], [-4.18, 10.14, 38.75], [-1.85, 2.01, 38.02], [-0.2, 4.33, 38.02], [-4.67, 12.22, 37.35], [-6.31, 9.9, 37.35], [0.29, 2.25, 36.61], [0.94, 6.52, 36.58], [-0.76, 5.35, 36.25], [-2.99, 2.19, 36.25], [-6.92, 7.34, 35.92], [2.67, 5.3, 35.88], [-1.31, 1.64, 35.14], [0.34, 3.96, 35.14], [-4.12, 11.89, 34.46], [-5.8, 9.54, 34.49], [-1.8, 3.65, 33.8], [2.02, 5.79, 33.6], [1.46, 3.79, 33.35], [-0.75, 0.61, 33.36], [0.9, 1.83, 33.0], [-4.18, 10.15, 33.03], [-1.87, 1.99, 32.11], [-0.29, 4.65, 32.56], [-4.58, 12.21, 31.58], [-6.08, 9.86, 31.72], [0.3, 1.98, 30.79], [0.53, 6.68, 30.07], [-0.81, 5.15, 30.67], [-2.9, 2.23, 30.31], [-6.86, 7.33, 30.1], [2.47, 5.25, 30.27], [-1.3, 1.02, 29.5], [0.68, 3.99, 30.2]], "relaxed_positions_A": [[-2.23, 9.51, 7.55], [-4.47, 7.82, 7.74], [-2.23, 6.38, 7.49], [-4.46, 6.31, 9.79], [-2.23, 11.02, 9.79], [-4.47, 9.48, 9.77], [-2.23, 9.47, 12.02], [-4.46, 7.89, 12.02], [-2.23, 6.31, 12.02], [-4.46, 6.31, 14.25], [-6.69, 4.73, 14.25], [-4.46, 9.47, 14.25], [-2.23, 9.47, 16.48], [-4.46, 7.89, 16.48], [-2.23, 6.31, 16.48], [-4.46, 6.31, 18.72], [-6.69, 4.73, 18.72], [-4.46, 9.47, 18.72], [-2.23, 9.47, 20.95], [-4.46, 7.89, 20.95], [-2.23, 6.31, 20.95], [-4.46, 6.3, 23.22], [-2.23, 11.03, 23.2], [-4.44, 9.46, 23.16], [-2.3, 9.47, 25.46], [-4.47, 7.79, 25.41], [-2.24, 6.33, 25.56], [-4.54, 6.31, 27.83], [-2.29, 10.96, 27.75], [-4.58, 9.72, 27.79], [2.23, 3.2, 7.55], [-0.0, 1.51, 7.74], [-6.69, 6.38, 7.49], [-4.46, 12.62, 9.79], [2.23, 4.71, 9.79], [-0.0, 3.17, 9.77], [2.23, 3.16, 12.02], [0.0, 1.58, 12.02], [-6.69, 6.31, 12.02], [0.0, 0.0, 14.25], [2.23, 4.73, 14.25], [0.0, 3.16, 14.25], [-6.69, 9.47, 16.48], [0.0, 1.58, 16.48], [-6.69, 6.31, 16.48], [0.0, 0.0, 18.72], [2.23, 4.73, 18.72], [0.0, 3.16, 18.72], [2.23, 3.16, 20.95], [0.0, 1.58, 20.95], [-6.69, 6.31, 20.95], [-8.9, 6.31, 23.16], [2.24, 4.75, 23.13], [-0.0, 3.16, 23.15], [-6.66, 9.45, 25.32], [0.0, 1.6, 25.31], [-6.71, 6.3, 25.48], [-0.08, 0.29, 27.62], [2.27, 4.8, 27.28], [0.11, 3.29, 27.48], [-2.23, 3.2, 7.55], [-0.0, 7.82, 7.74], [2.23, 6.38, 7.49], [0.0, 6.31, 9.79], [-2.23, 4.71, 9.79], [-4.47, 3.17, 9.77], [-2.23, 3.16, 12.02], [0.0, 7.89, 12.02], [2.23, 6.31, 12.02], [0.0, 6.31, 14.25], [-2.23, 4.73, 14.25], [-4.46, 3.16, 14.25], [-2.23, 3.16, 16.48], [0.0, 7.89, 16.48], [2.23, 6.31, 16.48], [0.0, 6.31, 18.72], [-2.23, 4.73, 18.72], [-4.46, 3.16, 18.72], [-2.23, 3.16, 20.95], [0.0, 7.89, 20.95], [2.23, 6.31, 20.95], [-0.03, 6.3, 23.17], [-2.25, 4.74, 23.17], [-0.02, 9.45, 23.19], [-2.22, 3.21, 25.41], [-0.01, 7.87, 25.38], [2.23, 6.4, 25.32], [0.14, 6.35, 27.67], [-2.2, 4.65, 27.83], [0.0, 9.39, 27.53], [-0.22, 9.53, 48.49], [-2.29, 6.61, 48.49], [-4.02, 5.29, 47.81], [-3.61, 9.73, 48.08], [-5.29, 8.7, 47.63], [-3.19, 11.66, 47.62], [-2.28, 4.06, 47.46], [-1.93, 8.55, 47.47], [-5.84, 4.84, 46.53], [-4.2, 7.16, 46.53], [0.38, 8.69, 45.86], [-1.3, 6.33, 45.86], [-6.21, 6.84, 45.2], [-2.46, 8.92, 45.19], [-2.99, 6.95, 44.83], [-5.25, 3.77, 44.83], [-3.53, 4.94, 44.57], [0.29, 6.97, 44.43], [-6.28, 5.16, 43.69], [-4.65, 7.47, 43.69], [-0.19, 9.06, 43.06], [-1.84, 6.73, 43.06], [-4.17, 5.4, 42.33], [-3.51, 9.67, 42.29], [-5.21, 8.5, 41.96], [-7.44, 5.34, 41.96], [-2.44, 4.17, 41.63], [-1.79, 8.44, 41.59], [-5.76, 4.79, 40.86], [-4.12, 7.11, 40.86], [0.35, 8.69, 40.19], [-1.3, 6.37, 40.19], [-6.25, 6.86, 39.46], [-2.44, 8.91, 39.42], [-2.98, 6.92, 39.09], [-5.21, 3.77, 39.09], [-3.51, 4.94, 38.76], [0.3, 6.98, 38.72], [-6.3, 5.16, 37.99], [-4.66, 7.48, 37.99], [-0.19, 9.06, 37.32], [-1.84, 6.73, 37.32], [-4.17, 5.4, 36.59], [-3.51, 9.67, 36.55], [-5.21, 8.5, 36.22], [-7.44, 5.34, 36.22], [-2.44, 4.17, 35.89], [-1.79, 8.44, 35.85], [-5.76, 4.79, 35.12], [-4.12, 7.11, 35.12], [0.4, 8.7, 34.43], [-1.3, 6.5, 34.56], [-6.28, 6.91, 33.72], [-2.39, 8.9, 33.68], [-2.96, 6.92, 33.4], [-5.19, 3.76, 33.37], [-3.46, 4.9, 33.09], [0.21, 7.0, 32.99], [-6.23, 5.18, 32.27], [-4.64, 7.45, 32.32], [-0.12, 9.07, 31.49], [-1.79, 6.73, 31.65], [-4.09, 5.33, 30.97], [-3.38, 9.65, 30.92], [-5.13, 8.4, 30.56], [-7.27, 5.3, 30.51], [-2.42, 4.16, 30.02], [-1.85, 8.39, 30.13], [-5.61, 4.94, 29.44], [-3.73, 7.11, 29.7], [4.24, 6.37, 48.49], [2.17, 3.45, 48.49], [0.44, 2.13, 47.81], [0.86, 6.58, 48.08], [-0.82, 5.54, 47.63], [1.27, 8.51, 47.62], [-6.75, 7.22, 47.46], [2.53, 5.39, 47.47], [-1.38, 1.68, 46.53], [0.26, 4.01, 46.53], [-4.09, 11.85, 45.86], [-5.76, 9.48, 45.86], [-1.75, 3.69, 45.2], [2.0, 5.77, 45.19], [1.47, 3.8, 44.83], [-0.78, 0.61, 44.83], [0.93, 1.79, 44.57], [-4.17, 10.13, 44.43], [-1.82, 2.0, 43.69], [-0.18, 4.32, 43.69], [-4.66, 12.21, 43.06], [-6.3, 9.89, 43.06], [0.3, 2.24, 42.33], [0.95, 6.51, 42.29], [-0.75, 5.34, 41.96], [-2.98, 2.19, 41.96], [-6.91, 7.33, 41.63], [2.67, 5.29, 41.59], [-1.3, 1.63, 40.86], [0.34, 3.95, 40.86], [-4.12, 11.84, 40.19], [-5.76, 9.52, 40.19], [-1.79, 3.71, 39.46], [2.02, 5.75, 39.42], [1.48, 3.77, 39.09], [-0.75, 0.61, 39.09], [0.95, 1.78, 38.76], [-4.17, 10.13, 38.72], [-1.84, 2.0, 37.99], [-0.2, 4.32, 37.99], [-4.66, 12.21, 37.32], [-6.3, 9.89, 37.32], [0.3, 2.24, 36.59], [0.95, 6.51, 36.55], [-0.75, 5.34, 36.22], [-2.98, 2.19, 36.22], [-6.91, 7.33, 35.89], [2.67, 5.29, 35.85], [-1.3, 1.63, 35.12], [0.34, 3.95, 35.12], [-4.11, 11.89, 34.44], [-5.81, 9.54, 34.49], [-1.79, 3.62, 33.76], [2.02, 5.79, 33.58], [1.47, 3.79, 33.27], [-0.75, 0.6, 33.31], [0.9, 1.83, 32.96], [-4.15, 10.14, 33.01], [-1.88, 1.94, 32.09], [-0.3, 4.7, 32.58], [-4.57, 12.2, 31.55], [-6.0, 9.87, 31.73], [0.27, 1.92, 30.7], [0.51, 6.65, 30.02], [-0.79, 5.14, 30.65], [-2.92, 2.18, 30.25], [-6.83, 7.31, 30.12], [2.5, 5.22, 30.24], [-1.34, 0.96, 29.45], [0.74, 3.96, 30.34]], "largest_force_eV_per_A": 0.036}, "run_times": ["structure search with the learned potential PET-MAD and D3 (230 atoms): 358 s on 16 vCPUs (Intel Xeon).", "r²SCAN+rVV10 potentials and edges of a bulk crystal in our DFT code, 2 runs (3 to 20 atoms): 7 to 13 s each on 16 vCPUs (AMD EPYC, Intel Xeon).", "HSE06 band edges of a bulk crystal in our DFT code (3 atoms): 7 s on 16 vCPUs (AMD EPYC).", "HSE06 band edges of a bulk crystal in our DFT code (20 atoms): 14 s on 60 vCPUs (AMD EPYC).", "r²SCAN+rVV10 relaxation of a slab in our DFT code, 3 runs (90 to 230 atoms): 96 to 1,529 s each on 16 vCPUs (AMD EPYC, Intel Xeon).", "r²SCAN+rVV10 single point of a slab in our DFT code, 3 runs (90 to 230 atoms): 48 to 396 s each on 16 vCPUs (AMD EPYC, Intel Xeon)."]}